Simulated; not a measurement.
{"formula": "Pb4ScTa3O13", "space_group": "R3m", "property": "effective masses", "method": {"name": "r²SCAN without spin–orbit coupling or phonons, as the bare bands' conductivity masses, averaged over each edge's carriers at 300 K", "program": "The DFT code and BoltzTraP2 26.3.1", "known_error": "We have no test on bands as narrow as its holes', whose masses depend strongly on the functional, and whose real carriers often hop as small polarons, while in our tests the electrons' masses of 12 semiconductors were 8% off HSE06's."}, "notes": ["A carrier's mass is the harmonic mean over directions.", "The distance to the next band is the least at one k-point, among the states within 0.1 eV of the edge.", "Spin–orbit coupling on its heavy atoms can change the masses markedly.", "Coordinates of k are in the reciprocal axes of the conventional cell.", "The remaining notes are on the crystal's structure and ground state.", "The gap in r²SCAN is typically 20 to 30% too narrow, by our tests.", "With spin–orbit coupling a gap in r²SCAN is usually too narrow, so it needn't be nearer the real one than the gap without."], "values": {"electron_mass_mₑ": 0.4, "electron_masses_by_direction_mₑ": {"in the ab plane": 0.44, "along c": 0.35}, "electron_density_of_states_mass_mₑ": 0.4, "effective_density_of_conduction_states_at_300_K_per_cm3": 6.3e+18, "conduction_bottom_at": "Γ", "distance_to_the_next_conduction_band_eV": 1.91, "hole_mass_mₑ": 4.5, "hole_masses_by_direction_mₑ": {"in the ab plane": 3.9, "along c": 6.8}, "hole_density_of_states_mass_mₑ": 9.4, "effective_density_of_valence_states_at_300_K_per_cm3": 7.2e+20, "valence_top_at": "zone-boundary point k = (0.5, 0, 0.5)", "distance_to_the_next_valence_band_eV": 0.0}, "structure": {"cell": {"a": 7.507, "c": 18.459}, "sites": [["Pb", "3a", 0, 0, 0], ["Pb", "9b", 0.1644, 0.8356, 0.8288], ["Sc", "3a", 0, 0, 0.5042], ["Ta", "9b", 0.1669, 0.8331, 0.3364], ["O", "3a", 0, 0, 0.8779], ["O", "9b", 0.1286, 0.8714, 0.6921], ["O", "9b", 0.1424, 0.8576, 0.446], ["O", "9b", 0.2017, 0.7983, 0.2368], ["O", "9b", 0.2056, 0.7944, 0.9893]], "relaxed_in": "r²SCAN", "starting_structure": "a guess, made by putting other elements into another crystal's structure, and relaxing or resizing it with learned potentials"}, "ground_state": {"method": "r²SCAN", "program": "dft", "energy_above_hull_meV_per_atom": 0, "magnetic_order": "none"}, "run_times": {"this_property": ["r²SCAN single point with band energies, 2 runs (21 atoms, 3×3×3 k-mesh): 37 s (bands at 32 k-points) and 49 s (bands at 27 k-points) on 4 vCPUs (Intel Xeon).", "r²SCAN single point with band energies, 4 runs (21 atoms, 3×3×3 k-mesh): from 35 s to 67 s (both of those: bands at 320 k-points) on 16 vCPUs (Intel Xeon), summing to 3.0 min.", "BoltzTraP2, band interpolation and Boltzmann transport (21 atoms, 6 bands, 461 irreducible k-points): 10 s on 4 vCPUs (AMD EPYC).", "Together these used 55 vCPU-minutes."]}}